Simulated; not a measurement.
{"material": "I4/mmm Ba₂HfS₄(110) on P-3m1 SrMg₂As₂(10-11)", "family": "junctions of semiconductors and insulators", "design": {"substrate": "SrMg2As2", "film": "Ba2HfS4", "fit": 1}, "method": "One abrupt interface between two stoichiometric slabs in vacuum, at 0 K, with the film strained to the substrate. Indices are on the axes of each space group's standard setting. Each crystal was relaxed beforehand in r²SCAN+rVV10 in VASP. The learned potential PET-MAD ranked its faces and endings, and with D3 chose the arrangement, and but for magnetic metals and some other magnets set the film's thinning and inner displacements and each slab's far face, which DFT holds as they are. r²SCAN+rVV10 in our DFT code (PAW, 480 eV, dipole correction) relaxed up to 6 Å on each side of the interface, and the same atoms of each slab alone, for up to three pairs of endings. The values are those of the pair with the highest work of separation less the cost of its two cuts, which is the potential's less what the bare slabs gain in DFT. Band edges are those of the unstrained bulk crystals in HSE06, plus any spin–orbit shift from r²SCAN in VASP, lined up by the atoms' potentials in each slab's middle, and followed to the interface along any field there.", "check_against_measurements": {"summary": "The valence offsets were compared with published measurements on 103 pairs, whatever face was measured, and the conduction offsets on 40, many of them derived from measured gaps. They were 0.91 and 0.93 eV off (root mean square). Half of the valence offsets were within 0.38 eV, but 19 missed by over 1 eV, and the worst by 3.9 eV. Sorted afterwards, those with a face that is said to be made neutral by a partly filled plane, or with a warning of a field, did no better than predicting no change, and those with a gap of over 6 eV were about 1.2 eV off. The work and the dipole are unchecked. About a fifth of the library was added after this comparison: most of its magnets, ordered alloys and semimetals, every crystal of over 24 atoms, and those with Pr, Nd or a noble gas.", "properties": {"valence offset": {"bar": "missed, with a mean error in a change of 0.92 eV, against a bar of 0.35 and 1.76 for predicting no change", "least_change_taken_as_resolved": "0.95 eV"}, "conduction offset": {"bar": "missed, with a mean error in a change of 0.70 eV, against a bar of 0.35 and 1.42 for predicting no change", "least_change_taken_as_resolved": "0.95 eV"}}}, "known_limit": "Our DFT code often warns that a k-mesh, which is shifted off Γ, lacks the crystal's symmetry. For 107 bulk crystals with that warning, the HSE06 gaps were within 0.1 eV of VASP's. Its effect on the slabs is untested.", "warnings": ["Nothing tests how far the two crystals would react in time, or whether this interface could be grown. Other faces, endings or oxygen contents can give very different values."], "caution": "Some of these results are doubtful; see the notes after them.", "substrate": {"formula": "SrMg2As2", "space_group": "P-3m1", "lattice_lengths_A": [4.402, 4.402, 7.389], "face": "(10-11)", "cells_in_the_ending": 1, "outer_planes_before_relaxing": "Mg, SrAs at 0.9 Å, As at 1.2 Å, Mg at 2.0 Å", "on_the_relaxed_bare_face": "each element's outermost atom lies at a depth of 0.0 Å for Mg, 0.4 Å for As and 0.7 Å for Sr", "hse06_gap_eV": 1.86, "r2scan_rvv10_gap_without_spin_orbit_coupling_eV": 1.7, "spin_orbit_coupling_included": true, "bare_ionisation_energy_eV": 4.01, "bare_electron_affinity_eV": 2.15}, "film": {"formula": "Ba2HfS4", "space_group": "I4/mmm", "lattice_lengths_A": [4.922, 4.922, 15.737], "face": "(110)", "cells_in_the_ending": 1, "outer_planes_before_relaxing": "S, Ba₂HfS₂ at 1.7 Å (the cut goes through a plane of S₂, and leaves it partly filled, with S)", "on_the_relaxed_bare_face": "each element's outermost atom lies at a depth of 0.0 Å for S, 1.5 Å for Hf and 1.7 Å for Ba", "note": "The lattice lengths are the unstrained crystal's, and the bare levels the strained film's.", "hse06_gap_eV": 1.62, "r2scan_rvv10_gap_without_spin_orbit_coupling_eV": 1.15, "spin_orbit_coupling_included": true, "bare_ionisation_energy_eV": 6.24, "bare_electron_affinity_eV": 4.62}, "fit": "2 cells of Ba₂HfS₄(110) on 3 of SrMg₂As₂(10-11), with [1-1-1] along [2-1-1-3], in 109.8 Å² and 188 atoms; the film is strained by +1.7% and −1.5% in the plane and +0.2% along its normal", "values": {"valence_offset_eV": -1.37, "conduction_offset_eV": -1.6, "work_of_separation_J_per_m2": 0.79, "shortest_distance_across_A": 2.45, "interface_dipole_eV": 0.86, "alignment": "staggered (type II), with the lower conduction edge in Ba₂HfS₄ and the higher valence edge in SrMg₂As₂"}, "standard_errors": {"valence_offset_eV": 0.2, "conduction_offset_eV": 0.2, "interface_dipole_eV": 0.2}, "definitions": {"valence_offset_eV": "The film's valence edge less the substrate's.", "conduction_offset_eV": "The film's conduction edge less the substrate's.", "work_of_separation_J_per_m2": "The energy to part the interface into two relaxed slabs, with the film still strained.", "shortest_distance_across_A": "The shortest distance between an atom of the substrate and one of the film.", "interface_dipole_eV": "How far joining raises the film's levels against the substrate's, from where a common vacuum level puts them.", "standard_errors": "Rough allowances for tied endings, a field in a slab, charge in r²SCAN's bands or a semimetal's gap on the k-mesh. They aren't statistical, and leave out the method's own error."}, "search": ["the learned potential PET-MAD, with D3's dispersion, relaxed 32 placings, and has a work of separation of 0.84 J/m² for this one", "SrMg₂As₂ ends, before relaxing and in one cell of its face, in Mg, SrAs at 0.9 Å, As at 1.2 Å, Mg at 2.0 Å", "Ba₂HfS₄ ends, before relaxing and in one cell of its face, in S, Ba₂HfS₂ at 1.7 Å (the cut goes through a plane of S₂, and leaves it partly filled, with S)"], "other_endings": [], "bonding": "shortest distance across 2.45 Å (S–Mg, the film's atom first); contacts within 1.17 times their covalent radii and 0.7 Å of both atoms' shortest: S–Mg 2.7 per nm² at 2.45–2.53 Å, S–Sr 2.7 per nm² at 2.70–3.07 Å, Hf–As 1.8 per nm² at 2.82–3.16 Å, Ba–As 1.8 per nm² at 3.54–3.56 Å", "structure": {"cell_A": [[2.201, 8.314, 0.0], [-13.206, 0.0, 0.0], [0.0, 0.0, 57.6]], "symbols": "Mg As Sr As Mg Mg As Sr As Mg Mg As Sr As Mg Mg As Sr As Mg Mg As Sr As Mg Mg As Sr As Mg Mg As Sr As Mg Mg As Sr As Mg Mg As Sr As Mg Mg As Sr As Mg Mg As Sr As Mg Mg As Sr As Mg Mg As Sr As Mg Mg As Sr As Mg Mg As Sr As Mg Mg As Sr As Mg Mg As Sr As Mg Mg As Sr As Mg S Ba Ba Hf S S S S Ba Ba Hf S S S S Ba Ba Hf S S S S Ba Ba Hf S S S S Ba Ba Hf S S S S Ba Ba Hf S S S S Ba Ba Hf S S S S Ba Ba Hf S S S S Ba Ba Hf S S S S Ba Ba Hf S S S S Ba Ba Hf S S S S Ba Ba Hf S S S S Ba Ba Hf S S S S Ba Ba Hf S S S", "substrate_atoms": 90, "positions_from_the_learned_potential_A": [[-6.6, 4.29, 7.1], [-8.8, 5.59, 7.51], [-6.6, 7.93, 7.77], [-6.6, 1.86, 8.01], [-8.8, 3.1, 8.85], [-8.8, 6.01, 10.15], [-6.6, 7.33, 10.9], [-6.6, 1.33, 11.17], [-8.8, 3.62, 11.44], [-6.6, 4.93, 12.17], [-6.6, 7.78, 13.55], [-6.6, 0.76, 14.31], [-8.8, 3.07, 14.55], [-6.6, 5.38, 14.79], [-8.8, 6.68, 15.55], [-6.6, 1.21, 16.94], [-8.8, 2.51, 17.7], [-6.6, 4.82, 17.94], [-8.8, 7.12, 18.18], [-8.8, 0.11, 18.94], [-8.8, 2.96, 20.33], [-6.62, 4.26, 21.08], [-8.79, 6.56, 21.34], [-8.83, 0.53, 21.55], [-6.63, 1.8, 22.3], [-6.69, 4.77, 23.71], [-8.78, 6.03, 24.77], [-6.56, 8.24, 24.84], [-6.68, 2.2, 24.85], [-8.84, 3.55, 25.71], [-2.2, 4.29, 7.1], [-4.4, 5.59, 7.51], [-2.2, 7.93, 7.77], [-2.2, 1.86, 8.01], [-4.4, 3.1, 8.85], [-4.4, 6.01, 10.15], [-2.2, 7.33, 10.9], [-2.2, 1.33, 11.17], [-4.4, 3.62, 11.44], [-2.2, 4.93, 12.17], [-2.2, 7.78, 13.55], [-2.2, 0.76, 14.31], [-4.4, 3.07, 14.55], [-2.2, 5.38, 14.79], [-4.4, 6.68, 15.55], [-2.2, 1.21, 16.94], [-4.4, 2.51, 17.7], [-2.2, 4.82, 17.94], [-4.4, 7.12, 18.18], [-4.4, 0.11, 18.94], [-4.4, 2.96, 20.33], [-2.19, 4.23, 21.08], [-4.4, 6.55, 21.31], [-4.39, 0.55, 21.57], [-2.24, 1.85, 22.33], [-2.15, 4.82, 23.68], [-4.33, 6.06, 24.34], [-2.18, 8.24, 24.83], [-2.31, 2.35, 25.04], [-4.53, 3.62, 25.24], [-11.01, 4.29, 7.1], [-0.0, 5.59, 7.51], [-11.01, 7.93, 7.77], [-11.01, 1.86, 8.01], [-0.0, 3.1, 8.85], [-0.0, 6.01, 10.15], [-11.01, 7.33, 10.9], [-11.01, 1.33, 11.17], [-0.0, 3.62, 11.44], [-11.0, 4.93, 12.17], [-11.0, 7.78, 13.55], [-11.0, 0.76, 14.31], [-0.0, 3.07, 14.55], [-11.0, 5.38, 14.79], [0.0, 6.68, 15.55], [-11.0, 1.21, 16.94], [0.0, 2.51, 17.7], [-11.0, 4.82, 17.94], [-0.0, 7.12, 18.18], [0.0, 0.11, 18.94], [-0.0, 2.96, 20.33], [-10.98, 4.28, 21.09], [0.01, 6.54, 21.34], [-0.01, 0.58, 21.52], [-10.98, 1.88, 22.34], [-11.0, 4.7, 23.78], [0.04, 6.0, 24.52], [-10.97, 8.25, 24.46], [-11.04, 2.29, 24.96], [-0.06, 3.61, 25.7], [-0.61, 0.6, 50.5], [-6.61, 2.15, 48.79], [-11.39, 1.73, 48.79], [-7.6, 5.87, 49.05], [-6.43, 8.09, 48.94], [-9.46, 4.17, 48.99], [-9.35, 7.17, 47.52], [-1.12, 0.94, 47.04], [-9.25, 4.27, 45.48], [-6.46, 7.84, 45.47], [-10.51, 8.06, 45.59], [-11.17, 1.83, 45.52], [-6.63, 1.88, 45.5], [-0.91, 0.81, 43.8], [-9.16, 7.05, 43.8], [-6.44, 2.14, 42.06], [-11.33, 1.56, 42.06], [-7.79, 6.01, 42.06], [-6.2, 8.04, 42.06], [-9.37, 3.98, 42.06], [-9.16, 7.04, 40.31], [-0.91, 0.81, 40.31], [-9.19, 4.22, 38.57], [-6.38, 7.8, 38.57], [-10.54, 8.09, 38.57], [-11.15, 1.8, 38.57], [-6.62, 1.9, 38.57], [-0.91, 0.81, 36.82], [-9.16, 7.05, 36.83], [-6.44, 2.14, 35.08], [-11.33, 1.56, 35.08], [-7.79, 6.01, 35.08], [-6.2, 8.04, 35.08], [-9.37, 3.98, 35.08], [-9.16, 7.04, 33.34], [-0.91, 0.81, 33.34], [-9.18, 4.27, 31.71], [-6.45, 7.84, 31.79], [-10.57, 8.08, 31.53], [-11.17, 1.8, 31.63], [-6.6, 1.9, 31.6], [-1.23, 0.88, 30.08], [-9.28, 7.07, 29.68], [-6.54, 2.07, 28.41], [-11.24, 1.65, 28.45], [-7.68, 5.93, 27.95], [-6.45, 8.11, 27.87], [-9.31, 4.0, 28.16], [-0.32, 0.35, 27.1], [-6.11, 4.75, 50.5], [1.09, 6.3, 48.79], [-3.69, 5.88, 48.79], [-2.09, 1.71, 49.05], [-0.93, 3.93, 48.94], [-3.95, 0.01, 48.99], [-3.85, 3.01, 47.52], [-6.62, 5.09, 47.04], [-3.74, 0.11, 45.48], [-0.95, 3.68, 45.47], [-5.01, 3.9, 45.59], [-3.47, 5.98, 45.52], [1.07, 6.04, 45.5], [-6.41, 4.97, 43.8], [-3.66, 2.89, 43.8], [1.27, 6.3, 42.06], [-3.63, 5.72, 42.06], [-2.28, 1.85, 42.06], [-0.7, 3.88, 42.06], [-1.67, 8.13, 42.06], [-3.66, 2.89, 40.31], [-6.41, 4.97, 40.31], [-3.69, 0.06, 38.57], [-0.88, 3.64, 38.57], [-5.04, 3.93, 38.57], [-3.45, 5.96, 38.57], [1.08, 6.05, 38.57], [-6.41, 4.97, 36.82], [-3.66, 2.89, 36.83], [1.27, 6.3, 35.08], [-3.63, 5.72, 35.08], [-2.28, 1.85, 35.08], [-0.7, 3.88, 35.08], [-1.67, 8.13, 35.08], [-3.66, 2.89, 33.34], [-6.41, 4.97, 33.34], [-3.72, 0.09, 31.79], [-0.93, 3.61, 31.7], [-5.01, 3.94, 31.51], [-3.42, 5.97, 31.61], [1.1, 6.0, 31.66], [-6.56, 5.24, 30.06], [-3.75, 3.0, 29.58], [1.16, 6.18, 28.44], [-3.65, 5.9, 28.39], [-2.14, 1.71, 27.83], [-0.72, 3.83, 28.13], [-3.99, 0.0, 27.84], [-5.97, 4.66, 26.95]], "relaxed_positions_A": [[-6.6, 4.29, 7.1], [-8.8, 5.59, 7.51], [-6.6, 7.93, 7.77], [-6.6, 1.86, 8.01], [-8.8, 3.1, 8.85], [-8.8, 6.01, 10.15], [-6.6, 7.33, 10.9], [-6.6, 1.33, 11.17], [-8.8, 3.62, 11.44], [-6.6, 4.93, 12.17], [-6.6, 7.78, 13.55], [-6.6, 0.76, 14.31], [-8.8, 3.07, 14.55], [-6.6, 5.38, 14.79], [-8.8, 6.68, 15.55], [-6.6, 1.21, 16.94], [-8.8, 2.51, 17.7], [-6.6, 4.82, 17.94], [-8.8, 7.12, 18.18], [-8.8, 0.11, 18.94], [-8.8, 2.96, 20.33], [-6.63, 4.26, 21.1], [-8.79, 6.57, 21.32], [-8.84, 0.53, 21.56], [-6.63, 1.81, 22.3], [-6.7, 4.76, 23.75], [-8.77, 6.03, 24.91], [-6.55, 8.27, 24.82], [-6.68, 2.2, 24.86], [-8.86, 3.51, 25.74], [-2.2, 4.29, 7.1], [-4.4, 5.59, 7.51], [-2.2, 7.93, 7.77], [-2.2, 1.86, 8.01], [-4.4, 3.1, 8.85], [-4.4, 6.01, 10.15], [-2.2, 7.33, 10.9], [-2.2, 1.33, 11.17], [-4.4, 3.62, 11.44], [-2.2, 4.93, 12.17], [-2.2, 7.78, 13.55], [-2.2, 0.76, 14.31], [-4.4, 3.07, 14.55], [-2.2, 5.38, 14.79], [-4.4, 6.68, 15.55], [-2.2, 1.21, 16.94], [-4.4, 2.51, 17.7], [-2.2, 4.82, 17.94], [-4.4, 7.12, 18.18], [-4.4, 0.11, 18.94], [-4.4, 2.96, 20.33], [-2.19, 4.24, 21.08], [-4.41, 6.56, 21.32], [-4.39, 0.55, 21.58], [-2.24, 1.86, 22.32], [-2.15, 4.8, 23.68], [-4.33, 6.05, 24.37], [-2.2, 8.24, 24.83], [-2.31, 2.34, 25.06], [-4.53, 3.61, 25.26], [-11.01, 4.29, 7.1], [-0.0, 5.59, 7.51], [-11.01, 7.93, 7.77], [-11.01, 1.86, 8.01], [-0.0, 3.1, 8.85], [-0.0, 6.01, 10.15], [-11.01, 7.33, 10.9], [-11.01, 1.33, 11.17], [-0.0, 3.62, 11.44], [-11.0, 4.93, 12.17], [-11.0, 7.78, 13.55], [-11.0, 0.76, 14.31], [0.0, 3.07, 14.55], [-11.0, 5.38, 14.79], [0.0, 6.68, 15.55], [-11.0, 1.21, 16.94], [0.0, 2.51, 17.7], [-11.0, 4.82, 17.94], [0.0, 7.12, 18.18], [0.0, 0.11, 18.94], [0.0, 2.96, 20.33], [-10.98, 4.29, 21.12], [0.0, 6.55, 21.35], [-0.0, 0.58, 21.53], [-10.98, 1.89, 22.35], [-11.0, 4.7, 23.81], [0.04, 5.99, 24.55], [-10.98, 8.25, 24.47], [-11.06, 2.29, 24.98], [-0.06, 3.62, 25.72], [-0.61, 0.59, 50.49], [-6.61, 2.15, 48.78], [-11.4, 1.72, 48.78], [-7.6, 5.87, 49.04], [-6.43, 8.09, 48.93], [-9.46, 4.17, 48.98], [-9.35, 7.17, 47.51], [-1.12, 0.94, 47.03], [-9.25, 4.27, 45.47], [-6.46, 7.84, 45.46], [-10.51, 8.06, 45.58], [-11.17, 1.82, 45.51], [-6.63, 1.88, 45.49], [-0.91, 0.81, 43.79], [-9.16, 7.05, 43.79], [-6.44, 2.14, 42.05], [-11.34, 1.56, 42.05], [-7.79, 6.01, 42.05], [-6.2, 8.04, 42.05], [-9.37, 3.97, 42.05], [-9.17, 7.04, 40.3], [-0.91, 0.81, 40.3], [-9.19, 4.22, 38.56], [-6.38, 7.79, 38.56], [-10.54, 8.09, 38.56], [-11.16, 1.8, 38.56], [-6.62, 1.9, 38.56], [-0.91, 0.81, 36.81], [-9.16, 7.05, 36.82], [-6.44, 2.14, 35.07], [-11.34, 1.56, 35.07], [-7.79, 6.01, 35.07], [-6.2, 8.04, 35.07], [-9.37, 3.97, 35.07], [-9.17, 7.04, 33.33], [-0.91, 0.81, 33.33], [-9.17, 4.26, 31.69], [-6.47, 7.82, 31.75], [-10.57, 8.07, 31.52], [-11.17, 1.8, 31.64], [-6.61, 1.89, 31.62], [-1.18, 0.88, 30.06], [-9.25, 7.05, 29.69], [-6.53, 2.04, 28.42], [-11.24, 1.63, 28.45], [-7.7, 5.93, 27.88], [-6.44, 8.09, 27.87], [-9.31, 3.98, 28.19], [-0.31, 0.32, 27.11], [-6.11, 4.75, 50.49], [1.09, 6.3, 48.78], [-3.69, 5.88, 48.78], [-2.1, 1.71, 49.04], [-0.93, 3.93, 48.93], [-3.95, 0.01, 48.98], [-3.85, 3.01, 47.51], [-6.62, 5.09, 47.03], [-3.74, 0.11, 45.47], [-0.96, 3.68, 45.46], [-5.01, 3.9, 45.58], [-3.47, 5.98, 45.51], [1.07, 6.04, 45.49], [-6.41, 4.96, 43.79], [-3.66, 2.89, 43.79], [1.26, 6.3, 42.05], [-3.63, 5.72, 42.05], [-2.29, 1.85, 42.05], [-0.7, 3.88, 42.05], [-1.67, 8.13, 42.05], [-3.66, 2.89, 40.3], [-6.41, 4.97, 40.3], [-3.69, 0.06, 38.56], [-0.88, 3.64, 38.56], [-5.04, 3.93, 38.56], [-3.45, 5.96, 38.56], [1.08, 6.05, 38.56], [-6.41, 4.96, 36.81], [-3.66, 2.89, 36.82], [1.26, 6.3, 35.07], [-3.63, 5.72, 35.07], [-2.29, 1.85, 35.07], [-0.7, 3.88, 35.07], [-1.67, 8.13, 35.07], [-3.66, 2.89, 33.33], [-6.41, 4.97, 33.33], [-3.71, 0.11, 31.74], [-0.94, 3.61, 31.68], [-5.02, 3.95, 31.49], [-3.42, 5.98, 31.61], [1.09, 5.99, 31.66], [-6.54, 5.19, 30.03], [-3.72, 2.97, 29.61], [1.18, 6.16, 28.44], [-3.64, 5.88, 28.37], [-2.13, 1.7, 27.8], [-0.72, 3.81, 28.15], [-3.97, -0.0, 27.87], [-5.96, 4.63, 26.96]], "largest_force_eV_per_A": 0.068}, "notes_on_the_results": {"warnings": ["Ba₂HfS₄'s bare levels, and so the dipole, are those of its partly filled plane, and may be far from a real surface's. So may the line-up, where the crystals hardly bond.", "In r²SCAN's narrower gaps the two crystals' bands overlap, so charge that passes between them may make the offsets too small."]}, "run_times": ["structure search with the learned potential PET-MAD and D3 (188 atoms): 205 s on 16 vCPUs (Intel Xeon).", "r²SCAN+rVV10 potentials and edges of a bulk crystal in our DFT code, 2 runs (5 to 7 atoms): 5 to 10 s each on 16 vCPUs (AMD EPYC).", "HSE06 band edges of a bulk crystal in our DFT code, 2 runs (5 to 7 atoms): 9 to 12 s each on 16 vCPUs (AMD EPYC).", "r²SCAN+rVV10 relaxation of a slab in our DFT code, 3 runs (90 to 188 atoms): 62 to 849 s each on 16 vCPUs (Intel Xeon).", "r²SCAN+rVV10 single point of a slab in our DFT code, 3 runs (90 to 188 atoms): 96 to 482 s each on 16 vCPUs (Intel Xeon)."]}